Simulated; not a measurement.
{"formula": "YTi2Al20", "space_group": "Fd-3m", "property": "orbital make-up of the electronic states", "method": {"name": "r²SCAN, with Löwdin's projections of the states", "program": "our DFT code", "known_error": "In our tests on 61 crystals, our DFT code and VASP agreed within 0.05 eV on a centre and 1 point on a share nine times in ten, but another choice of orbitals often changes a share by 10 to 60% of itself, and typically moves a centre by 0.1 eV, or by 0.3 for an early metal's d and 0.7 for a metal's p."}, "notes": ["Our DFT code projects the states on free atoms' orbitals, made orthogonal by Löwdin's method, and our own script averages over energy, so counts and shares are approximate.", "A shell's centre is the mean energy of the middle 80% of its filled states, over all its element's atoms, and its marks are the means around their 10% and 90% points. Its count includes its share of the bonds, so a formally empty shell has one too.", "Energies are from the Fermi level, and states are counted down to −17 eV. A shell may have gaps between its marks, so its centre is a mean and needn't be a level. Weight in a distant band can pull a mark far out, and the centre too.", "Densities of states are of both spins, and are converged to about 5%, except beside narrow peaks and in dips. Those at the Fermi level are averaged over about 0.1 eV, so beside a steep edge they take in its tail.", "The rest of the states lies in shells that aren't named, such as most elements' outer s, or in no orbital, as between the atoms. Most metals' empty p shells aren't projected on, so their neighbours' counts and shares take in part of that weight.", "The d shell of Y is wide enough to take in part of the neighbours' states, so its weight in the filled states and at the Fermi level can be too high."], "values": {"filled_shells": {"Y 4d": {"electrons_per_atom": 2.4, "centre_eV": -3.06, "lower_mark_eV": -6.2, "upper_mark_eV": -0.9}, "Ti 3d": {"electrons_per_atom": 3.4, "centre_eV": -2.05, "lower_mark_eV": -4.7, "upper_mark_eV": -0.6}, "Al 3p": {"electrons_per_atom": 2.1, "centre_eV": -4.12, "lower_mark_eV": -8.4, "upper_mark_eV": -1.0}}, "states_at_the_fermi_level_per_eV_per_atom": 0.29, "mean_states_per_eV_per_atom_in_ranges_from_the_fermi_level": {"−1.5 to 0 eV": 0.32, "−0.3 to 0 eV": 0.3, "0 to 0.3 eV": 0.36, "0 to 1.5 eV": 0.45}, "shares_at_the_fermi_level_percent": {"Al 3p": 55, "Ti 3d": 15, "Y 4d": 5, "the rest": 25}, "states_at_the_fermi_level_per_eV_per_atom_of_its_element": {"Y 4d": 0.36, "Ti 3d": 0.5, "Al 3p": 0.18}}, "structure": {"origin_choice": 2, "cell": {"a": 14.566}, "sites": [["Y", "8a", 0.125, 0.125, 0.125], ["Ti", "16d", 0.5, 0.5, 0.5], ["Al", "16c", 0, 0, 0], ["Al", "48f", 0.4864, 0.125, 0.125], ["Al", "96g", 0.0595, 0.0595, 0.3249]], "relaxed_in": "r²SCAN", "starting_structure": "a guess, made by putting other elements into another crystal's structure, and relaxing or resizing it with learned potentials"}, "ground_state": {"method": "r²SCAN", "program": "our DFT code", "energy_above_hull_meV_per_atom": 2, "magnetic_order": "none"}, "notes_on_the_results": {"notes": ["Within 1.5 eV of the Fermi level the density of states, per eV and atom and averaged over about 0.1 eV, is highest (0.66) at +1.35 eV. Within 1.5 eV of the Fermi level it is lowest (0.22) at −1.05 eV."]}, "run_times": {"this_property": ["Our DFT code, r²SCAN single point with density of states (46 atoms, 5×5×5 k-mesh, 8×8×8 k-mesh for the density of states): 37 s on 16 vCPUs (AMD EPYC)."]}}